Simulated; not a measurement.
{"property": "structure and energy of a dislocation's core", "host": "Ge", "host_structure": "diamond-cubic", "dislocation": "Lomer edge dislocation", "burgers_vector": "1/2⟨110⟩, 4.02 Å long", "line": "⟨110⟩", "glide_plane": "{001}", "form": "5/7 ring (rings as seen along the line)", "series": "The Lomer edge dislocation by host and by form, and the dislocations of Ge.", "cell": "A periodic cell of 280 atoms, 8.0 Å long along the line, has two straight dislocations of opposite sign. Each lies 20 Å from the nearest other, and the cell was strained to cancel its mean stress, except along the line.", "method": "Plane-wave PAW DFT, at 0 K, with no vibrations or spin–orbit coupling. Every run has a cutoff of 330 eV (the middle of its fade, and below the program's default for many elements), with the DFT code's larger frozen core for Ge, and Gaussian smearing of 0.01 eV. r²SCAN relaxed the structures, at its own lattice. The values in HSE06 and a dielectric-dependent r²SCAN hybrid (5.6% exact exchange, which is 1/ε∞ in r²SCAN) are single points on those. Each supercell's energy follows the DFT code's search for lower electronic states, magnetic ones included. Forces are under 0.005 eV/Å on a 1×1×2 k-mesh that is shifted by a quarter step. The final energies and bands are on Γ-centred meshes, of 1×1×6 in r²SCAN, and 1×1×4 in HSE06 and the dielectric-dependent r²SCAN hybrid.", "search": "Classical potentials, fitted to other crystals of this sort or to this one, relaxed 2848 starts from elasticity, some after heating. DFT relaxed 3 of their low or well-known forms. The learned potential PET-MAD then relaxed 320 random leaps from the lowest, and DFT relaxed 1 of its other forms. Only neutral cells of this period were tried.", "definition": "Energies are for each Å of one dislocation, as the mean of the two. The excess is over the same atoms in the perfect crystal, and depends on this cell. The core's energy is that less the array's anisotropic elastic energy, such that a lone dipole of width d along x has 2 E_core + 2 K ln(d/b). So it depends on the choice of b as the core's radius. The excess volume is the cell's over the crystal's for the same atoms, at the crystal's length along the line. Forms are compared by the core's energy, with r²SCAN's elastic energies in every method.", "known_errors": "This kind of calculation missed its check against measurements. Only 4 of 11 HSE06 level depths were within a factor of 1.5 (median error 61%), and those of partials in CdTe, ZnSe and GaN, which charge each other in these cells, were 680–850% too deep. r²SCAN matched 9 of 11 imaged forms, no better than guessing, missing AlN's edge and GaN's mixed core. Two spacings in CdTe were 1% and 11% too wide. Energies and bond lengths are unchecked. For the lowest forms of 12 partials and Lomer dislocations, a cell with 1.8 times the atoms changed the core's energy by 0.005 eV/Å (2%) on average, and the array's HSE06 gap by 0.05 eV (5%). Split and metallic cores can change several times as much. In 19 random cases, twice as many leaps from another seed found a lower form twice, by up to 0.015 eV/Å (4%), and once missed the first search's, by 0.07 eV/Å (12%). In 58 tests of r²SCAN, PBEsol and RPBE on small cells, these settings gave forces within 0.5% of those at 600 eV with the default cores.", "doubts": ["Some of these results are doubtful; see the notes after them."], "excess_energy_eV_per_ang": {"r²SCAN": 0.974, "HSE06": 0.994, "dielectric-dependent r²SCAN hybrid": 1.001}, "in_r²SCAN": {"core_energy_eV_per_ang": 0.089, "elastic_energy_eV_per_ang": 0.885, "prefactor_K_eV_per_ang": 0.581, "excess_volume_ang3_per_ang": 4.1, "crystal": {"lattice_ang": {"a": 5.678}, "stiffness_GPa": {"C11": 126, "C12": 44, "C44": 67}}}, "forms": {"energy_over_r²SCAN's_lowest_form_eV_per_ang": {"5/7 ring (rings as seen along the line)": {"r²SCAN": 0.0, "HSE06": 0.0, "dielectric-dependent r²SCAN hybrid": 0.0}}, "caution": "Some of these results are doubtful; see the notes after them.", "notes_on_the_results": {"caution": ["The forms' two cores ended from 20 to 25 Å apart along x. The elastic term makes up for that only roughly: one 60° core of Si differed by 0.06 eV/Å (18%) between 17 and 21 Å."]}}, "Kohn_Sham_levels": {"about": "In eV above the perfect crystal's valence edge, as the potential at the atoms farthest from the cores places it, and at the mesh's k-points. They include the shifts from the array's strain. Where has_gap is false, bands overlap or are partly filled. bands has up to four filled and four empty ones that reach into the gap (in a magnetic cell each is one spin's), each as its lowest and highest level, its filling, and at its end nearest mid-gap its shares within 2.3 bonds of each core (where an even spread gives 0.11).", "r²SCAN": {"crystal's_gap": 0.34, "highest_filled_level": 0.09, "lowest_empty_level": 0.07, "has_gap": false}, "HSE06": {"crystal's_gap": 0.77, "highest_filled_level": 0.05, "lowest_empty_level": 0.14, "has_gap": true, "bands": [[-0.37, 0.05, 1.0, 0.07, 0.07], [0.14, 0.78, 0.0, 0.09, 0.09], [0.46, 0.83, 0.0, 0.07, 0.07], [0.46, 1.06, 0.0, 0.08, 0.08], [0.51, 1.06, 0.0, 0.19, 0.19]]}, "dielectric-dependent r²SCAN hybrid": {"crystal's_gap": 0.59, "highest_filled_level": 0.03, "lowest_empty_level": 0.17, "has_gap": true}}, "structure_in_r²SCAN": {"about": "z is along the line, and y normal to {001}. The atoms nearest to a core are given as element, x, y and z in Å from its middle, and Löwdin charge in e (less the cell's mean). Atoms count as bonded within 1.2 times the crystal's bond.", "cell_ang": [[19.96, -20.19, -2.03], [19.97, 20.19, 1.99], [0.0, 0.0, 8.03]], "one of the two cores": {"period_ang": 4.02, "in_8.03_ang_of_line": {"rings_of_3_4_5_or_7_atoms": {"5": 4, "7": 4}, "atoms_without_their_four_usual_neighbours": {}}, "shortest_and_longest_bonds_ang": {"Ge–Ge": [2.37, 2.69]}, "least_and_greatest_bond_angle_deg": [97, 129], "least_and_greatest_Voronoi_volume_percent_over_the_crystal's": [-10.7, 22.3], "atoms": ["Ge -1.24 1.65 4.02 -0.02", "Ge -1.24 1.65 0.01 -0.02", "Ge 1.25 1.65 4.02 -0.01", "Ge 1.25 1.65 0.01 -0.01", "Ge -2.78 -0.21 0.01 0.01", "Ge -2.78 -0.21 4.03 0.01", "Ge 2.78 -0.21 0.01 0.01", "Ge 2.78 -0.21 4.02 0.01", "Ge -2.37 -1.63 2.02 0.00", "Ge -2.37 -1.63 6.04 0.00", "Ge 2.37 -1.63 6.03 0.00", "Ge 2.37 -1.63 2.01 0.00", "Ge 0.00 -2.90 2.02 0.00", "Ge 0.00 -2.90 6.03 0.00", "Ge -1.77 2.94 2.02 -0.01", "Ge -1.77 2.94 6.03 -0.01", "Ge 1.78 2.94 6.03 -0.01", "Ge 1.78 2.94 2.02 -0.01", "Ge 0.00 -4.43 0.01 0.00", "Ge 0.00 -4.44 4.02 0.00", "Ge 0.00 4.51 2.02 -0.01", "Ge 0.00 4.51 6.03 -0.01"]}}, "notes_on_the_results": {"doubts": ["In r²SCAN this cell has little or no gap, so its energy and structure may depend on the few k-points along the line, and a hybrid's gap or moments there can be false.", "The DFT code warned of gap_may_close in HSE06 and the dielectric-dependent r²SCAN hybrid.", "So whatever happens over about 5 Å from a core may owe more to the cell than to a lone dislocation."]}, "run_times": ["r²SCAN relaxations of a clean dipole's atoms and cell, in the DFT code, 2 runs (280 atoms): 444 to 473 s each on 16 vCPUs (AMD EPYC).", "r²SCAN band edges of a clean dipole, in the DFT code, 2 runs (280 atoms): 31 to 46 s each on 16 vCPUs (AMD EPYC).", "r²SCAN band edges of a clean dipole, in the DFT code (280 atoms): 23 s on one H200.", "r²SCAN single point of a clean dipole, with a search for lower electronic states, in the DFT code (280 atoms): 232 s on 16 vCPUs (AMD EPYC).", "HSE06 single point of a clean dipole, with a search for lower electronic states, in the DFT code (280 atoms): 26 s on one H200.", "dielectric-dependent r²SCAN hybrid single point of a clean dipole, with a search for lower electronic states, in the DFT code (280 atoms): 35 s on one H200.", "a search for other forms of the cores, with the learned potential PET-MAD, 2 runs (280 atoms): 332 to 753 s each on 16 vCPUs (AMD EPYC, Intel Xeon).", "r²SCAN single point of the perfect supercell, with a search for lower electronic states, in the DFT code (280 atoms): 187 s on 16 vCPUs (AMD EPYC).", "HSE06 single point of the perfect supercell, with a search for lower electronic states, in the DFT code (280 atoms): 19 s on one H200.", "dielectric-dependent r²SCAN hybrid single point of the perfect supercell, with a search for lower electronic states, in the DFT code (280 atoms): 26 s on one H200."]}